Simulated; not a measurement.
{"material": "R32 Ni₃S₂(21-31) on R-3m RbDyS₂(10-14)", "family": "metals on semiconductors and insulators", "design": {"substrate": "RbDyS2", "film": "Ni3S2", "fit": 1}, "method": "One abrupt interface between two stoichiometric slabs in vacuum, at 0 K, with the film strained to the substrate. Indices are on the axes of each space group's standard setting. Each crystal was relaxed beforehand in r²SCAN+rVV10 in VASP. The learned potential PET-MAD ranked its faces and endings, and with D3 chose the arrangement, and but for magnetic metals and some other magnets set the film's thinning and inner displacements and each slab's far face, which DFT holds as they are. r²SCAN+rVV10 in our DFT code (PAW, 480 eV, dipole correction) relaxed up to 6 Å on each side of the interface, and the same atoms of each slab alone, for up to three pairs of endings. The values are those of the pair with the highest work of separation less the cost of its two cuts, which is the potential's less what the bare slabs gain in DFT. Band edges are those of the unstrained bulk crystals in HSE06, plus any spin–orbit shift from r²SCAN in VASP, lined up by the atoms' potentials in each slab's middle, and followed to the interface along any field there.", "check_against_measurements": {"summary": "The barriers were compared with published measurements on 249 pairs, whatever face was measured and with a pair's two barriers related by its measured gap, and were 0.45 eV off for electrons and 0.53 for holes (root mean square), with the largest misses on wide gaps. Their differences between two substrates under one metal beat predicting none, though for electrons only narrowly without the gaps of over 5 eV, but those between two metals on one substrate didn't: they were 0.44 eV off against 0.38, though 70% of those measured at 0.2 eV or more had the right sign. The works were compared with those of 62 pairs, mostly from liquid drops on ceramics or glass and then raised by 28% (the median by which the solid metals' calculated surface energies exceed their liquids' measured surface tensions), and were 0.76 J/m² too high on average, most of all on nitrides, SiC and diamond, and their differences were worse than predicting none (1.04 against 0.54 J/m²). The dipole is unchecked. Where two metals' barriers were calculated to differ by 0.65 eV or more, the measured difference was typically a third of that, so a ranking of metals is the calculation's, and may not hold in real contacts. The 25 electron barriers that were calculated at 0.6 eV or less, with 1.5 eV or more for holes, were 0.5 eV too low on average. About a fifth of the library was added after this comparison: most of its magnets, ordered alloys and semimetals, every crystal of over 24 atoms, and those with Pr, Nd or a noble gas. Eleven electron barriers with those metals, seven of them Cr's, were then 0.77 eV off, or 0.43 without Cr on BN, which was 2.2 eV too low. Three more were stopped unfinished.", "properties": {"electron barrier": {"bar": "missed, with an error in a change of substrate of 0.63 eV, against a bar of 0.40 and 1.31 for predicting no change", "least_change_taken_as_resolved": "0.65 eV"}, "hole barrier": {"bar": "missed, with an error in a change of substrate of 0.80 eV, against a bar of 0.40 and 1.71 for predicting no change", "least_change_taken_as_resolved": "0.8 eV"}}, "failed": {"a barrier's change between two metals on one substrate": "an error of 0.44 eV, against a bar of 0.40 and 0.38 for predicting no change", "work of separation": "an error in a change of 1.04 J/m², against a bar of 0.45 and 0.54 for predicting no change"}}, "known_limit": "Against measurements of liquid metals on crystals with a gap, this method's works of separation did worse than predicting no change. They are those of ideal, clean faces, and can be many times the measured ones, above all on diamond, SiC and nitrides. Where our DFT code holds a lanthanide's 4f shell in the core, it uses pslibrary's PAW files with an added f projector. That projector was set by agreement with VASP, so a repeat in VASP isn't wholly independent.", "warnings": ["The 4f electrons of Dy are held in the core, as for a trivalent atom, by pslibrary's PAW files with an added f projector that was set by agreement with VASP.", "Nothing tests how far the two crystals would react in time, or whether this interface could be grown. Other faces, endings or oxygen contents can give very different values."], "substrate": {"formula": "RbDyS2", "space_group": "R-3m", "lattice_lengths_A": [4.041, 4.041, 22.827], "face": "(10-14)", "cells_in_the_ending": 1, "outer_planes_before_relaxing": "RbDyS, S at 0.5 Å, RbDyS at 3.1 Å", "on_the_relaxed_bare_face": "each element's outermost atom lies at a depth of 0.0 Å for Rb, 0.1 Å for S and 0.5 Å for Dy", "hse06_gap_eV": 3.14, "r2scan_rvv10_gap_without_spin_orbit_coupling_eV": 2.6, "spin_orbit_coupling_included": true, "bare_ionisation_energy_eV": 5.16, "bare_electron_affinity_eV": 2.02}, "film": {"formula": "Ni3S2", "space_group": "R32", "lattice_lengths_A": [5.659, 5.659, 7.032], "face": "(21-31)", "cells_in_the_ending": 1, "outer_planes_before_relaxing": "S, Ni₂S at 0.9 Å, Ni at 1.4 Å, S at 1.8 Å", "on_the_relaxed_bare_face": "each element's outermost atom lies at a depth of 0.0 Å for S and 0.8 Å for Ni", "note": "The lattice lengths are the unstrained crystal's, and the bare levels the strained film's.", "bare_work_function_eV": 5.32}, "fit": "1 cell of Ni₃S₂(21-31) on 1 of RbDyS₂(10-14), with [1-10-1] along [1-210], in 36.1 Å² and 63 atoms; the film is strained by +0.7% and −1.3% in the plane and +0.3% along its normal", "values": {"electron_barrier_eV": 2.08, "hole_barrier_eV": 1.06, "work_of_separation_J_per_m2": 0.8, "shortest_distance_across_A": 2.39, "interface_dipole_eV": 1.22}, "standard_errors": {}, "definitions": {"electron_barrier_eV": "The substrate's conduction edge less the Fermi level.", "hole_barrier_eV": "The Fermi level less the substrate's valence edge.", "work_of_separation_J_per_m2": "The energy to part the interface into two relaxed slabs, with the film still strained.", "shortest_distance_across_A": "The shortest distance between an atom of the substrate and one of the film.", "interface_dipole_eV": "How far joining raises the film's levels against the substrate's, from where a common vacuum level puts them."}, "search": ["the learned potential PET-MAD, with D3's dispersion, relaxed 32 placings, and has a work of separation of 0.91 J/m² for this one", "RbDyS₂ ends, before relaxing and in one cell of its face, in RbDyS, S at 0.5 Å, RbDyS at 3.1 Å", "Ni₃S₂ ends, before relaxing and in one cell of its face, in S, Ni₂S at 0.9 Å, Ni at 1.4 Å, S at 1.8 Å", "Ni₃S₂ is chiral, and the search may have laid it in either hand", "the potential has no spin, and was given Y in place of Dy"], "other_endings": [], "bonding": "shortest distance across 2.39 Å (Ni–S, the film's atom first); contacts within 1.17 times their covalent radii and 0.7 Å of both atoms' shortest: Ni–S 2.8 per nm² at 2.39 Å, S–Dy 2.8 per nm² at 2.71 Å, S–Rb 5.5 per nm² at 3.32–3.58 Å, Ni–Rb 2.8 per nm² at 3.56 Å", "structure": {"cell_A": [[4.041, 0.0, 0.0], [0.0, 8.926, 0.0], [0.0, 0.0, 46.08]], "symbols": "S Rb Dy S S Rb Dy S S Rb Dy S S Rb Dy S S Rb Dy S S Rb Dy S S Rb Dy S Ni Ni S Ni S Ni Ni S Ni S Ni Ni S Ni S Ni Ni S Ni S Ni Ni S Ni S Ni Ni S Ni S Ni Ni S Ni S", "substrate_atoms": 28, "positions_from_the_learned_potential_A": [[2.02, 0.53, 6.81], [0.01, 6.78, 6.77], [4.04, 2.26, 7.25], [2.02, 4.17, 7.24], [0.0, 2.36, 9.89], [2.02, 8.65, 9.99], [2.02, 4.27, 9.99], [4.04, 6.1, 10.21], [2.02, 4.21, 12.78], [0.0, 1.61, 13.0], [-0.0, 6.07, 13.0], [2.02, 7.93, 13.23], [0.0, 6.04, 15.76], [2.02, 3.44, 15.99], [2.02, 7.9, 15.99], [4.04, 0.84, 16.21], [2.02, 7.87, 18.74], [-0.0, 5.27, 18.97], [0.0, 0.8, 18.97], [2.02, 2.67, 19.19], [4.04, 0.76, 21.73], [2.01, 7.17, 22.13], [2.02, 2.62, 21.94], [4.03, 4.56, 22.15], [2.03, 2.55, 24.6], [0.07, 8.92, 25.45], [4.01, 4.39, 24.84], [1.97, 6.14, 25.62], [0.39, 4.25, 38.47], [2.42, 5.8, 38.42], [2.42, 3.82, 39.31], [1.52, 8.13, 37.77], [0.36, 6.41, 37.84], [0.46, 1.61, 37.46], [2.46, 3.08, 37.22], [2.51, 0.87, 37.09], [1.4, 5.09, 36.26], [0.25, 3.36, 36.08], [0.46, 7.21, 35.68], [2.52, 8.58, 35.25], [2.57, 6.39, 35.07], [1.51, 1.84, 35.2], [0.48, 0.08, 34.3], [0.44, 3.65, 33.87], [2.49, 5.01, 33.41], [2.46, 2.77, 33.4], [1.46, 7.22, 33.38], [0.45, 5.44, 32.49], [0.42, 0.08, 32.08], [2.46, 1.44, 31.64], [2.45, 8.13, 31.6], [1.45, 3.68, 31.58], [0.43, 1.87, 30.77], [0.44, 5.5, 30.24], [2.49, 6.84, 29.74], [2.42, 4.65, 29.84], [1.42, 0.1, 29.81], [0.47, 7.23, 28.88], [0.3, 1.83, 28.53], [2.34, 3.22, 28.16], [2.32, 1.01, 28.03], [1.41, 5.52, 27.86], [0.3, 3.69, 27.43]], "relaxed_positions_A": [[2.02, 0.53, 6.81], [0.01, 6.78, 6.77], [4.04, 2.26, 7.25], [2.02, 4.17, 7.24], [0.0, 2.36, 9.89], [2.02, 8.65, 9.99], [2.02, 4.27, 9.99], [4.04, 6.1, 10.21], [2.02, 4.21, 12.78], [0.0, 1.61, 13.0], [0.0, 6.07, 13.0], [2.02, 7.93, 13.23], [0.0, 6.04, 15.76], [2.02, 3.44, 15.99], [2.02, 7.9, 15.99], [4.04, 0.84, 16.21], [2.02, 7.87, 18.74], [0.0, 5.27, 18.97], [0.0, 0.8, 18.97], [2.02, 2.67, 19.19], [4.05, 0.78, 21.74], [2.03, 7.18, 22.1], [2.03, 2.62, 21.93], [4.05, 4.56, 22.14], [2.05, 2.57, 24.6], [0.08, 8.94, 25.46], [4.04, 4.4, 24.81], [2.0, 6.13, 25.67], [0.37, 4.25, 38.49], [2.4, 5.81, 38.44], [2.39, 3.83, 39.33], [1.49, 8.14, 37.79], [0.33, 6.42, 37.86], [0.44, 1.62, 37.47], [2.43, 3.09, 37.24], [2.49, 0.88, 37.11], [1.37, 5.1, 36.27], [0.23, 3.37, 36.1], [0.43, 7.22, 35.7], [2.49, 8.59, 35.27], [2.54, 6.4, 35.08], [1.49, 1.84, 35.22], [0.45, 0.09, 34.32], [0.41, 3.66, 33.89], [2.46, 5.01, 33.43], [2.44, 2.78, 33.42], [1.43, 7.23, 33.4], [0.41, 5.44, 32.5], [0.39, 0.09, 32.1], [2.44, 1.46, 31.66], [2.42, 8.15, 31.6], [1.41, 3.68, 31.59], [0.41, 1.87, 30.77], [0.41, 5.49, 30.27], [2.47, 6.84, 29.77], [2.4, 4.64, 29.83], [1.41, 0.1, 29.82], [0.44, 7.22, 28.9], [0.31, 1.83, 28.51], [2.34, 3.19, 28.11], [2.33, 1.01, 28.06], [1.39, 5.51, 27.9], [0.32, 3.68, 27.41]], "largest_force_eV_per_A": 0.046}, "run_times": ["structure search with the learned potential PET-MAD and D3 (63 atoms): 136 s on 16 vCPUs (AMD EPYC).", "r²SCAN+rVV10 potentials and edges of a bulk crystal in our DFT code (4 atoms): 4 s on 16 vCPUs (AMD EPYC).", "HSE06 band edges of a bulk crystal in our DFT code (4 atoms): 16 s on 16 vCPUs (AMD EPYC).", "r²SCAN+rVV10 relaxation of a slab in our DFT code, 3 runs (28 to 63 atoms): 41 to 142 s each on 16 vCPUs (Intel Xeon).", "r²SCAN+rVV10 single point of a slab in our DFT code, 3 runs (28 to 63 atoms): 45 to 243 s each on 16 vCPUs (Intel Xeon)."]}